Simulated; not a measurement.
{"formula": "RbTlH2Cl4", "space_group": "I422", "property": "phonon spectrum", "method": {"name": "harmonic phonons by finite displacements in r²SCAN+rVV10", "program": "Our DFT code for the forces and phonopy 4.13 for the interpolation, with our own scripts for the force constants and sums", "known_error": "In our tests of r²SCAN, 11 of 136 crystals with a measured structure had an imaginary mode, and in 7 crystals whose lowest mode was at 20i to 73i cm⁻¹, VASP's lay within 9 cm⁻¹ of it."}, "notes": ["The force constants are from frozen waves at 7 distinct wavevectors, on a superlattice that is at least 14 Å across.", "The LO–TO splitting is from Born charges and ε∞ found by perturbation theory in our DFT code with r²SCAN.", "The optical frequencies at Γ are without the shift of the longitudinal modes.", "The zone's boundary is listed only where a wave doubles the cell.", "The dispersion's lines are in the reciprocal axes of the conventional cell, and run from Γ up to the wave that doubles the primitive cell. A point with * is interpolated, which is least sure for the lowest branches, and can make a real mode imaginary. At ζ = 0 the longitudinal modes have their shift for that direction. A mode with * that lies below the lowest calculated one may be the interpolation's own error.", "A negative frequency is an imaginary one.", "Wavevectors q are in the reciprocal axes of the conventional cell.", "The vibrations are calculated without spin–orbit coupling, which can shift them with such heavy atoms.", "The remaining notes are on the crystal's structure and ground state.", "Without spin–orbit coupling, the gap in r²SCAN+rVV10 of a halide of Tl or Pb is typically about 10% too narrow.", "With spin–orbit coupling a gap in r²SCAN+rVV10 is usually too narrow, so it needn't be nearer the real one than the gap without."], "caution": "Some of these results are doubtful; see the notes after them.", "values": {"has_imaginary_modes": true, "most_imaginary_frequency_cm-1": -17, "most_imaginary_at": "q = (0, 0, 1)", "highest_frequency_cm-1": 1203, "optical_frequencies_at_gamma_cm-1": [31, 31, 55, 58, 58, 74, 78, 89, 89, 117, 132, 132, 140, 340, 345, 741, 741, 766, 793, 855, 855], "highest_longitudinal_frequency_at_gamma_cm-1": 1203, "frequencies_at_zone_boundary_cm-1": {"q = (0, 0, 1)": [-17, -17, 48, 56, 56, 70, 70, 83, 84, 84, 98, 105, 116, 126, 126, 146, 339, 346, 747, 747, 778, 781, 906, 906], "q = (1/2, 0, 1/2)": [23, 28, 34, 39, 51, 67, 72, 77, 79, 83, 88, 104, 115, 124, 127, 142, 342, 342, 780, 780, 794, 794, 900, 933], "q = (1/2, 1/2, 0)": [24, 26, 27, 44, 57, 66, 69, 70, 80, 81, 88, 97, 124, 125, 131, 135, 342, 344, 767, 772, 787, 789, 809, 1052]}, "dispersion_cm-1": {"(ζ, 0, 0)": {"ζ = 0": [0, 0, 0, 31, 31, 55, 58, 74, 78, 84, 89, 90, 117, 132, 140, 144, 341, 345, 741, 766, 792, 793, 855, 1203], "ζ = 1/4*": [15, 19, 29, 36, 40, 55, 64, 75, 78, 85, 88, 88, 117, 129, 139, 142, 341, 344, 762, 768, 791, 793, 844, 1155], "ζ = 1/2": [16, 30, 34, 48, 57, 65, 72, 74, 76, 82, 90, 97, 117, 124, 134, 139, 342, 343, 772, 787, 793, 794, 838, 1041], "ζ = 3/4*": [-11, 20, 42, 55, 58, 70, 72, 80, 81, 83, 94, 102, 118, 123, 128, 142, 340, 345, 765, 772, 776, 783, 885, 937], "ζ = 1": [-17, -17, 48, 56, 56, 70, 70, 83, 84, 84, 98, 105, 116, 126, 126, 146, 339, 346, 747, 747, 778, 781, 906, 906]}, "(ζ, ζ, 0)": {"ζ = 0": [0, 0, 0, 31, 31, 55, 58, 74, 78, 84, 89, 90, 117, 132, 140, 144, 341, 345, 741, 766, 792, 793, 855, 1203], "ζ = 1/8*": [7, 11, 26, 31, 38, 54, 61, 75, 78, 86, 87, 88, 117, 133, 140, 142, 341, 345, 746, 767, 792, 793, 848, 1182], "ζ = 1/4*": [15, 19, 29, 38, 54, 60, 63, 76, 78, 80, 85, 91, 118, 134, 136, 138, 342, 345, 757, 769, 790, 794, 832, 1131], "ζ = 3/8*": [22, 23, 28, 43, 56, 65, 73, 73, 80, 80, 82, 96, 122, 128, 133, 135, 343, 343, 765, 771, 788, 792, 816, 1076], "ζ = 1/2": [24, 26, 27, 44, 57, 66, 69, 70, 80, 81, 88, 97, 124, 125, 131, 135, 342, 344, 767, 772, 787, 789, 809, 1052]}, "(0, 0, ζ)": {"ζ = 0": [0, 0, 0, 31, 31, 55, 58, 58, 78, 89, 89, 117, 119, 132, 132, 146, 341, 345, 741, 741, 767, 793, 855, 855], "ζ = 1/4*": [11, 15, 23, 25, 36, 58, 59, 60, 78, 88, 91, 117, 121, 127, 135, 144, 340, 345, 739, 745, 769, 791, 854, 870], "ζ = 1/2": [-10, 16, 33, 45, 45, 62, 63, 65, 80, 87, 92, 116, 122, 124, 135, 140, 340, 345, 741, 747, 774, 787, 868, 891], "ζ = 3/4*": [-20, 7, 49, 49, 52, 63, 73, 81, 82, 82, 90, 116, 117, 121, 132, 143, 340, 345, 744, 748, 779, 781, 889, 906], "ζ = 5/6*": [-20, -8, 49, 53, 54, 64, 76, 78, 83, 88, 89, 113, 116, 122, 131, 144, 339, 345, 745, 747, 779, 780, 896, 908], "ζ = 1": [-17, -17, 48, 56, 56, 70, 70, 83, 84, 84, 98, 105, 116, 126, 126, 146, 339, 346, 747, 747, 778, 781, 906, 906]}}, "density_of_states": {"bin_width_cm-1": 100, "percent_of_modes": [47, 19, 0, 8, 0, 0, 0, 17, 4, 3, 1, 0, 0], "percent_imaginary": 0.4}, "mean_frequency_cm-1": null, "zero_point_energy_meV_per_atom": null, "vibrational_entropy_J_per_K_mol_atoms": null, "isochoric_heat_capacity_J_per_K_mol_atoms": null}, "structure": {"cell": {"a": 7.017, "c": 7.941}, "sites": [["Rb", "2a", 0, 0, 0], ["Tl", "2b", 0, 0, 0.5], ["H", "4d", 0, 0.5, 0.25], ["Cl", "8j", 0.1567, 0.6567, 0.25]], "relaxed_in": "r²SCAN+rVV10", "starting_structure": "a guess, made by putting other elements into another crystal's structure, and relaxing or resizing it with learned potentials"}, "ground_state": {"method": "r²SCAN+rVV10", "program": "our DFT code", "energy_above_hull_meV_per_atom": 1, "magnetic_order": "none"}, "notes_on_the_results": {"notes": ["There are imaginary modes at 2 of the 7 wavevectors that were calculated. The lowest calculated mode is 17i cm⁻¹ at the zone-boundary point q = (0, 0, 1). It has 95% of its kinetic energy on Tl, and moves the atoms mostly perpendicular to c. Tl moves furthest. So the crystal would probably distort at 0 K, unless zero-point motion prevents it. Heat can make such a structure stable, which harmonic phonons can't show.", "The sums over the modes don't count as values, since they need every mode to be real. With every imaginary mode, which is 0.4% of all, taken as a real one of the same size, the sums over the zone give a mean frequency of 288 cm⁻¹, a zero-point energy of 53.5 meV per atom, and at 298 K an entropy of 37.4 and a heat capacity of 20.0 J/(K·mol of atoms). The lowest gap in the spectrum runs from 146 to 339 cm⁻¹."]}, "run_times": {"this_property": ["Our DFT code, r²SCAN+rVV10 single point, 11 runs (8 atoms, 4×4×4 k-mesh): 10 to 15 s each on 4 vCPUs (Intel Xeon), summing to 2.5 min.", "Our DFT code, r²SCAN+rVV10 single point, 38 runs: from 6 s to 21 s (both of those: 16 atoms, 32 k-points) on 16 vCPUs, summing to 6.7 min.", "Our DFT code, r²SCAN DFPT permittivity and Born charges with their ground state (8 atoms, 75 k-points, further k-points of its own for the field's response): 13 s on 4 vCPUs (Intel Xeon).", "phonopy, phonon spectrum and thermal properties from given force constants (8 atoms): 2 s on 4 vCPUs (AMD EPYC).", "phonopy, phonon density of states from given force constants (8 atoms): 1 s on 4 vCPUs (AMD EPYC).", "phonopy, phonon dispersion from given force constants (8 atoms): 1 s on 4 vCPUs (AMD EPYC).", "Together these used 2.0 vCPU-hours."]}}